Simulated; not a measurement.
{"property": "how strain changes a point defect's energies", "host": "bixbyite Y2O3", "formula": "Y2O3", "defect": "Ge on a site of Y paired with an interstitial O", "symbol": "Ge_Y–O_i", "method": "Plane-wave PAW DFT, in a supercell of 160 sites with one k-point away from Γ, Gaussian smearing of 0.01 eV and no symmetry, at 0 K and without vibrations, dispersion or spin–orbit coupling. Each charge starts from its own lowest site, structure and spin, which a search of many sites, rebonded shapes and random moves had found in r²SCAN and HSE06, without strain and with an older build. HSE06 relaxed the atoms to 0.005 eV/Å without strain, and to 0.01 at each strain of the series. DD-r²SCAN and r²SCAN each moved the atoms again, without strain. Each method has its own lattice and elastic constants, and its cutoff's middle is 510 eV in HSE06, 570 eV in DD-r²SCAN and 570 eV in r²SCAN. DD-r²SCAN is a dielectric-dependent global hybrid on r²SCAN, whose 26.7% of exact exchange is the inverse of r²SCAN's optical permittivity. Each relaxed cell was searched for lower electronic states, with an open shell's net spin held. A strained one starts from the unstrained structure and magnetic order, so another form may come lower under strain. Dipoles come from the stress less the perfect supercell's, averaged over the defect's own symmetry. Charged formation energies have Kumagai and Oba's correction, with r²SCAN's static permittivity and its slope in the strain. Their dipoles take the band edge's own slope, in place of the program's estimated offset.", "known_error": "Against measurements, and as a share of their mean size, HSE06 missed the volumes of 12 dopants in Si, Ge, GaAs and diamond by 20% on average, the pressure shifts of 16 levels in Si, Ge, GaAs and InP by 19%, and the traceless dipoles of 6 defects in Si and diamond by 26%, with every clear sign right. Most of those levels' shifts are largely the band's own. No other host was checked, and so no oxide or nitride.", "definitions": "Strain and stress are positive in tension. The conventional cell's a lies along x and its b in the plane of x and y, and tensors are listed as xx, yy, zz, yz, xz and xy. The elastic dipole is minus the formation energy's slope in the strain, with the atoms' chemical potentials fixed. The relaxation volume is that energy's slope in the pressure, where 1 Å³ is 6.24 meV/GPa. It's the crystal's change of volume at a fixed number of sites. An atom's listed neighbours are only its nearest, and may leave out bonds that are over about a tenth longer. A charged defect's values depend on where its electrons go, and have the Fermi level tied to the valence band's top unless they name the conduction band. Where a strain splits either edge, dipoles and slopes take its mean, while the series takes the highest valence state and the lowest conduction one. Under biaxial strain the crystal is a film on the named plane with a free face, and under uniaxial stress a bar along the named direction with free sides, both by linear elasticity. Planes or directions that are alike in HSE06 are listed apart where another method tells them apart. They may be alike only by chance. Otherwise that method's state has less symmetry, or a slight distortion was averaged away in HSE06, and then which of them is singled out is arbitrary. Slopes are for the printed orientation under each equivalent plane or direction. The series takes at each sign the one that lowers the energy most, as if the defect could turn. Each charge is oriented and turned by itself, so the difference of two charges' printed slopes needn't be a level's. The values hold only for the printed form and its copies under the host's symmetry. Any form on an unlike site or along an unlike bond wasn't strained, though it can lie close in energy and have slopes of the other sign.", "notes": ["By the search it can also take the charge -3, -1 and +3, at which it wasn't strained.", "All the methods share a supercell and k-point that needn't have the host's symmetry. Where an unpaired electron has nearly equal orbitals to choose from, that can pick one or turn the dipole."], "host_crystal": {"space_group": "Ia-3", "a_b_c_Å": {"HSE06": [10.587, 10.587, 10.587], "DD-r²SCAN": [10.566, 10.566, 10.566], "r²SCAN": [10.609, 10.609, 10.609]}, "volume_per_atom_Å3": {"HSE06": 14.83, "DD-r²SCAN": 14.75, "r²SCAN": 14.93}, "bulk_modulus_GPa": {"HSE06": 149, "DD-r²SCAN": 156, "r²SCAN": 149}, "elastic_constants_in_HSE06_GPa": {"C11": 226, "C12": 110, "C44": 76}, "band_gap_eV": {"HSE06": 5.69, "DD-r²SCAN": 6.87, "r²SCAN": 4.67}, "gap_under_pressure_meV_per_GPa": {"HSE06": 28.9, "DD-r²SCAN": 29.2, "r²SCAN": 27.2}, "dipole_to_add_per_unit_charge_for_the_conduction_band_in_HSE06_eV": [4.3, 4.3, 4.3, 0.0, 0.0, 0.0]}, "states": [{"charge": 2, "net_spin_μB": 1, "structure_in_HSE06": {"point_group_within_0.04_Å": "1", "in_words": "One Ge has 5 O at 1.79 to 1.97 Å, and lies 0.40 Å from a site of Y, which in the perfect crystal has 6 neighbours at a mean 2.28 Å. One O lies between the sites, with 1 O at 1.43 Å and 1 Ge at 1.92 Å. The host's other largest moves are O by 0.43 Å, O by 0.40 Å, O by 0.38 Å and O by 0.35 Å. The largest moments, in μB, are 0.78 on O.", "nearest_atoms_Å": ["Ge -0.22 -0.38 0.85", "O 0.22 0.38 -0.85", "O 0.99 1.58 -0.93", "O -1.53 0.62 1.55", "O 0.61 -1.77 1.70", "O -1.31 -1.47 -0.24", "O 1.07 0.78 1.76", "O 1.54 -1.80 -1.24"]}, "Bader_charges_and_volumes_in_HSE06": "Ge +2.48 e and 7.5 Å³; O -0.70 e and 12.2 Å³; the perfect host's O -1.49 e and 16.2 Å³; the perfect host's Y +2.23 e and 12.8 Å³", "elastic_dipole_eV": {"HSE06": [-3.5, -1.0, -2.6, -3.2, -1.0, 1.9], "DD-r²SCAN": [-4.6, -1.9, -4.0, -3.2, -0.9, 2.2], "r²SCAN": [-4.0, -2.5, -2.4, -3.0, -1.5, 2.0]}, "relaxation_volume_Å3": {"HSE06": -2.5, "DD-r²SCAN": -3.6, "r²SCAN": -3.2}, "relaxation_volume_with_the_Fermi_level_at_the_conduction_band_Å3": {"HSE06": 6.7, "DD-r²SCAN": 5.8, "r²SCAN": 5.5}, "slopes_of_the_formation_energy": {"meV_per_%_of_biaxial_strain": {"(0 0 1)": {"HSE06": 20, "DD-r²SCAN": 25, "r²SCAN": 42}, "(0 1 0)": {"HSE06": 50, "DD-r²SCAN": 67, "r²SCAN": 38}, "(1 0 0)": {"HSE06": 2, "DD-r²SCAN": 13, "r²SCAN": 9}}, "meV_per_%_of_strain_under_uniaxial_stress": {"[1 1 0]": {"HSE06": -15, "DD-r²SCAN": -16, "r²SCAN": -7}, "[1 -1 0]": {"HSE06": 31, "DD-r²SCAN": 36, "r²SCAN": 41}, "[1 0 -1]": {"HSE06": 8, "DD-r²SCAN": 16, "r²SCAN": -3}, "[1 0 1]": {"HSE06": 32, "DD-r²SCAN": 38, "r²SCAN": 34}, "[0 1 -1]": {"HSE06": -38, "DD-r²SCAN": -33, "r²SCAN": -33}, "[0 1 1]": {"HSE06": 40, "DD-r²SCAN": 44, "r²SCAN": 40}}}}, {"charge": 1, "net_spin_μB": 0, "structure_in_HSE06": {"point_group_within_0.1_Å": "1", "in_words": "One Ge has 5 O at 1.81 to 1.99 Å, and lies 0.38 Å from a site of Y, which in the perfect crystal has 6 neighbours at a mean 2.28 Å. One O lies between the sites, with 1 O at 1.44 Å, 1 Ge at 1.92 Å and 1 Y at 2.48 Å. The host's other largest moves are O by 0.39 Å, O by 0.38 Å, O by 0.37 Å and O by 0.36 Å.", "nearest_atoms_Å": ["Ge -0.12 -0.47 0.82", "O 0.12 0.47 -0.83", "O 1.12 1.50 -0.93", "O -1.42 0.53 1.59", "O 0.67 -1.83 1.75", "O -1.27 -1.52 -0.23", "O 1.20 0.70 1.75", "Y -0.29 2.22 -2.53"]}, "Bader_charges_and_volumes_in_HSE06": "Ge +2.48 e and 7.4 Å³; O -0.73 e and 12.2 Å³", "elastic_dipole_eV": {"HSE06": [-5.9, -4.3, -4.1, -2.4, -2.3, 1.1], "DD-r²SCAN": [-7.2, -5.4, -5.5, -2.4, -2.4, 1.4], "r²SCAN": [-6.3, -4.3, -4.4, -2.5, -1.9, 1.2]}, "relaxation_volume_Å3": {"HSE06": -5.1, "DD-r²SCAN": -6.2, "r²SCAN": -5.4}, "relaxation_volume_with_the_Fermi_level_at_the_conduction_band_Å3": {"HSE06": -0.5, "DD-r²SCAN": -1.5, "r²SCAN": -1.0}, "slopes_of_the_formation_energy": {"meV_per_%_of_biaxial_strain": {"(0 0 1)": {"HSE06": 61, "DD-r²SCAN": 71, "r²SCAN": 62}, "(0 1 0)": {"HSE06": 58, "DD-r²SCAN": 72, "r²SCAN": 64}, "(1 0 0)": {"HSE06": 27, "DD-r²SCAN": 37, "r²SCAN": 24}}, "meV_per_%_of_strain_under_uniaxial_stress": {"[1 1 0]": {"HSE06": 11, "DD-r²SCAN": 13, "r²SCAN": 10}, "[1 -1 0]": {"HSE06": 38, "DD-r²SCAN": 45, "r²SCAN": 39}, "[1 0 -1]": {"HSE06": -5, "DD-r²SCAN": 0, "r²SCAN": 3}, "[1 0 1]": {"HSE06": 51, "DD-r²SCAN": 58, "r²SCAN": 48}, "[0 1 -1]": {"HSE06": -18, "DD-r²SCAN": -14, "r²SCAN": -20}, "[0 1 1]": {"HSE06": 39, "DD-r²SCAN": 44, "r²SCAN": 39}}}}], "levels": [{"transition": "(+2/+1)", "above_the_valence_band_eV": {"HSE06": 0.67, "DD-r²SCAN": 1.42, "r²SCAN": 0.02}, "growth_of_its_distance_from_the_valence_band_meV_per_GPa": {"HSE06": -16, "DD-r²SCAN": -16, "r²SCAN": -14}, "growth_of_its_distance_from_the_conduction_band_meV_per_GPa": {"HSE06": 45, "DD-r²SCAN": 45, "r²SCAN": 41}}], "agreement_of_the_methods": "Each of the defect's volumes and slopes has 3 methods. Of the 23 that aren't close to zero, they differ on the sign of 1 (the uniaxial slope for the charge +2 on [1 0 -1]), and their range is a median 18% of the largest size. They agree on the order of the charges' volumes.", "series_in_HSE06": {"hydrostatic_pressure": {"volume_change_%": [-1.5, 0.0, 1.5], "pressure_GPa": [2.31, 0.0, -2.16], "band_gap_eV": [5.75, 5.685, 5.621], "charge_+2": {"change_in_formation_energy_meV": [-38, 0, 29], "the_same_at_the_conduction_band_meV": [91, 0, -100], "mean_distance_from_Ge_to_its_5_nearest_O_Å": [1.872, 1.878, 1.884], "mean_distance_from_O_to_its_1_nearest_O_Å": [1.429, 1.431, 1.433]}, "charge_+1": {"change_in_formation_energy_meV": [-75, 0, 66], "the_same_at_the_conduction_band_meV": [-10, 0, 2], "mean_distance_from_Ge_to_its_5_nearest_O_Å": [1.879, 1.884, 1.89], "mean_distance_from_O_to_its_1_nearest_O_Å": [1.433, 1.436, 1.438]}, "(+2/+1)_above_the_valence_band_eV": [0.637, 0.673, 0.711]}, "biaxial_strain_on_(0 0 1)_unless_another_is_named": {"strain_%": [-2.0, -1.0, 0.0, 1.0, 2.0], "stress_GPa": [-4.82, -2.34, 0.0, 2.22, 4.31], "volume_change_per_unit_strain": 1.02, "band_gap_eV": [5.732, 5.714, 5.685, 5.617, 5.537], "rise_of_the_valence_top_beyond_its_mean_slope_meV": [33, 13, 0, 23, 56], "charge_+2": {"plane": ["(0 1 0)", "(0 1 0)", null, "(1 0 0)", "(1 0 0)"], "change_in_formation_energy_meV": [-109, -41, 0, 39, 88], "the_same_at_the_conduction_band_meV": [-15, 17, 0, -98, -209], "mean_distance_from_Ge_to_its_5_nearest_O_Å": [1.869, 1.874, 1.878, 1.882, 1.887], "mean_distance_from_O_to_its_1_nearest_O_Å": [1.434, 1.433, 1.431, 1.434, 1.437]}, "charge_+1": {"plane": ["(0 0 1)", "(0 0 1)", null, "(1 0 0)", "(1 0 0)"], "change_in_formation_energy_meV": [-107, -52, 0, 45, 92], "the_same_at_the_conduction_band_meV": [-60, -24, 0, -23, -56], "mean_distance_from_Ge_to_its_5_nearest_O_Å": [1.877, 1.88, 1.884, 1.888, 1.893], "mean_distance_from_O_to_its_1_nearest_O_Å": [1.435, 1.435, 1.436, 1.438, 1.44]}, "(+2/+1)_above_the_valence_band_eV": [0.675, 0.662, 0.673, 0.68, 0.678]}, "uniaxial_stress_along_[1 1 0]_unless_another_is_named": {"strain_%": [-1.0, 0.0, 1.0], "stress_GPa": [-1.86, 0.0, 1.8], "volume_change_per_unit_strain": 0.41, "band_gap_eV": [5.696, 5.685, 5.658], "rise_of_the_valence_top_beyond_its_mean_slope_meV": [5, 0, 8], "charge_+2": {"direction": ["[0 1 1]", null, "[0 1 -1]"], "change_in_formation_energy_meV": [-31, 0, -24], "the_same_at_the_conduction_band_meV": [-9, 0, -79], "mean_distance_from_Ge_to_its_5_nearest_O_Å": [1.876, 1.878, 1.879], "mean_distance_from_O_to_its_1_nearest_O_Å": [1.43, 1.431, 1.432]}, "charge_+1": {"direction": ["[1 0 1]", null, "[0 1 -1]"], "change_in_formation_energy_meV": [-47, 0, -12], "the_same_at_the_conduction_band_meV": [-37, 0, -39], "mean_distance_from_Ge_to_its_5_nearest_O_Å": [1.881, 1.884, 1.886], "mean_distance_from_O_to_its_1_nearest_O_Å": [1.434, 1.436, 1.437]}, "(+2/+1)_above_the_valence_band_eV": [0.656, 0.673, 0.686]}}, "run_times": ["HSE06 relaxation and search for lower states of the perfect supercell, in the DFT code (160 atoms): 39 s on one H200.", "HSE06 relaxation and search for lower states, in the DFT code, 2 runs (161 atoms): 40 to 44 s each on one H100.", "HSE06 relaxations and searches for lower states under strain of the perfect supercell, in the DFT code, 5 runs (160 atoms): 62 to 134 s each on one H200.", "HSE06 relaxations and searches for lower states under strain of the perfect supercell, in the DFT code, 2 runs (160 atoms): 76 to 123 s each on one H100.", "HSE06 relaxations and searches for lower states under strain, in the DFT code, 2 runs (161 atoms): 270 to 303 s each on one H100.", "DD-r²SCAN relaxation and search for lower states of the perfect supercell, in the DFT code (160 atoms): 51 s on one H200.", "DD-r²SCAN relaxation and search for lower states, in the DFT code, 2 runs (161 atoms): 67 to 102 s each on one H100.", "r²SCAN relaxation and search for lower states of the perfect supercell, in the DFT code (160 atoms): 117 s on 16 vCPUs (AMD EPYC).", "r²SCAN relaxation and search for lower states, in the DFT code, 2 runs (161 atoms): 306 to 426 s each on 16 vCPUs (AMD EPYC 9755)."]}